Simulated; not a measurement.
{"formula": "Y2Ti2O7", "space_group": "P2_1", "property": "orbital make-up of the electronic states", "method": {"name": "r²SCAN, with Löwdin's projections of the states", "program": "our DFT code", "known_error": "In our tests on 61 crystals, our DFT code and VASP agreed within 0.05 eV on a centre and 1 point on a share nine times in ten, but another choice of orbitals often changes a share by 10 to 60% of itself, and typically moves a centre by 0.1 eV, or by 0.3 for an early metal's d and 0.7 for a metal's p."}, "notes": ["Our DFT code projects the states on free atoms' orbitals, made orthogonal by Löwdin's method, and our own script averages over energy, so counts and shares are approximate.", "A shell's centre is the mean energy of the middle 80% of its filled states, over all its element's atoms, and its marks are the means around their 10% and 90% points. Its count includes its share of the bonds, so a formally empty shell has one too.", "What a shell has below the lowest energy that is counted, as in the 2s bands of N, O and F, is left out, so its count can be short.", "Energies are from the valence-band top, and states are counted down to −12 eV. A shell may have gaps between its marks, so its centre is a mean and needn't be a level. Weight in a distant band can pull a mark far out, and the centre too.", "The shares of the highest filled and the lowest empty state are means over any states that are degenerate with them. Those within 0.3 eV can differ, since a flatter band nearby can outweigh that state.", "The rest of the states lies in shells that aren't named, such as most elements' outer s, or in no orbital, as between the atoms. Most metals' empty p shells aren't projected on, so their neighbours' counts and shares take in part of that weight.", "The d shell of Y is wide enough to take in part of the neighbours' states, so its weight in the filled states can be too high.", "The remaining notes are on the crystal's structure and ground state.", "In a wide-gap oxide of Ti, V, Nb, Ta, Mo or W, the gap in r²SCAN is typically 0 to 15% below the measured edge of absorption, by our tests."], "values": {"filled_shells": {"Y 4d": {"electrons_per_atom": 1.1, "centre_eV": -2.56, "lower_mark_eV": -3.9, "upper_mark_eV": -0.9}, "Ti 3d": {"electrons_per_atom": 2.0, "centre_eV": -2.87, "lower_mark_eV": -4.0, "upper_mark_eV": -1.1}, "O 2p": {"electrons_per_atom": 4.9, "centre_eV": -1.97, "lower_mark_eV": -3.7, "upper_mark_eV": -0.4}}, "shares_within_0.3_eV_of_the_valence_band_top_percent": {"O 2p": 94, "Ti 3d": 2, "Y 4d": 2, "the rest": 2}, "shares_within_0.3_eV_of_the_conduction_band_bottom_percent": {"Ti 3d": 85, "O 2p": 10, "Y 4d": 3, "the rest": 2}, "shares_of_the_highest_filled_state_percent": {"O 2p": 95, "Ti 3d": 2, "Y 4d": 1, "the rest": 2}, "shares_of_the_lowest_empty_state_percent": {"Ti 3d": 86, "O 2p": 8, "Y 4d": 5, "the rest": 1}}, "structure": {"cell": {"a": 7.47, "b": 5.316, "c": 13.088, "beta": 98.33}, "sites": [["Y", "2a", 0.1422, 0, 0.0639], ["Y", "2a", 0.234, 0.4111, 0.4242], ["Y", "2a", 0.2849, 0.8878, 0.6322], ["Y", "2a", 0.3542, 0.4229, 0.8859], ["Ti", "2a", 0.0305, 0.4087, 0.6228], ["Ti", "2a", 0.0709, 0.9265, 0.8209], ["Ti", "2a", 0.4102, 0.4366, 0.1727], ["Ti", "2a", 0.4693, 0.9081, 0.3733], ["O", "2a", 0.0095, 0.075, 0.6793], ["O", "2a", 0.0579, 0.6796, 0.5252], ["O", "2a", 0.0737, 0.2043, 0.9072], ["O", "2a", 0.1276, 0.5949, 0.7327], ["O", "2a", 0.139, 0.7096, 0.931], ["O", "2a", 0.1722, 0.3157, 0.1852], ["O", "2a", 0.2214, 0.9871, 0.3841], ["O", "2a", 0.2727, 0.2949, 0.5914], ["O", "2a", 0.3265, 0.0185, 0.8047], ["O", "2a", 0.366, 0.737, 0.1171], ["O", "2a", 0.4129, 0.2314, 0.0537], ["O", "2a", 0.4224, 0.5728, 0.3222], ["O", "2a", 0.4557, 0.6767, 0.5271], ["O", "2a", 0.487, 0.5959, 0.7357]], "relaxed_in": "r²SCAN", "starting_structure": "a guess, made by putting other elements into another crystal's structure, and relaxing or resizing it with learned potentials"}, "ground_state": {"method": "r²SCAN", "program": "our DFT code", "energy_above_hull_meV_per_atom": 0, "magnetic_order": "none"}, "run_times": {"this_property": ["Our DFT code, r²SCAN single point with density of states (44 atoms, 60 k-points, 440-point k-mesh for the density of states): 5.2 min on 16 vCPUs (AMD EPYC)."]}}